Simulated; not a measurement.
{"property": "local vibrational modes of a defect", "host": "wurtzite GaN", "formula": "GaN", "defect": "P on a site of N paired with a vacancy of N", "symbol": "P_N–v_N", "charge": "-1", "space_group_of_the_host": "P6_3mc", "series": ["Local modes of P on a site of N paired with another defect, in wurtzite GaN", "Local modes of P_N–v_N in wurtzite GaN, by charge", "Local modes of P_N–v_N(-1) across hosts"], "method": "Every value is calculated by DFT, and not measured, in the plane-wave PAW program VASP 6.6.1, and is in the meta-GGA r²SCAN unless it's under another method's name. The cell has 72 sites, on the lattice of r²SCAN in our DFT code, with one mean-value k-point, a cutoff of 500 eV and the PAW files Ga_d_GW, N_GW_new and P_GW. Its charge has a uniform background, and its forces no correction for that. Each run began with a rough one in PBEsol, from neutral atoms, whose mismatch in charge can set off a BRMIX warning there. The form and spin that it starts from were the lowest at this charge in HSE06, in a search of many sites, shapes and spins in our DFT code, on an earlier build, in which this charge is stable for some Fermi levels. That leaves out states whose carrier spreads into the host's bands. Such a search misses a lower form in about 4% of cases. r²SCAN relaxed that start, and moved the light atom (P#1) by ±0.02 Å along three axes. The other force constants began as the perfect supercell's in r²SCAN, with guessed springs for new bonds. Those that a local mode needs were then calculated, by further moves along it, until at least 95% of it lay along calculated moves. That analysis is by our own code. To compare methods, the screened hybrid HSE06 and the GGAs PBEsol and RPBE were each set to relax the defect in that cell, and to move it there along the highest of those modes, up to three (only the highest of a degenerate set), allowing for a small change in their shape. All keep that one lattice. Each method's own would change its values. There is no dispersion term, spin–orbit coupling, temperature or zero-point expansion of the lattice.", "lab_check": "For modes of heavier atoms, r²SCAN passed a check against 45 measured lines in semiconductors, with none in an oxide. It found no mode for one. Its harmonic values of the rest were 2.0% off on average and 9% at worst, and its changes between defects in one host were 8% off, with the right sign in 269 of the 270 that were over 3%. HSE06 was about 2% off, and PBEsol and RPBE 3 to 4% too low. Over both H and heavier atoms, 45 isotope shifts were 4.6% off. Most of the measured lines were read in abstracts, reviews and tables, and no mode in a gap of the host's bands was among them.", "known_error": "In 95 defects in oxides, nitrides and other crystals with wide gaps, a cell of about twice this size changed local modes by 0.5% on average and 2.6% at most, but for one that relaxed otherwise. A 2×2×2 k-mesh changed those of about 120 defects by 0.2% on average and 3% at most. Harder PAW files at 950 eV changed 115 defects' modes by 0.5% on average and 7% at most. Moving every atom changed three defects' by at most 0.2%. A mode near a band's edge can count as local in one cell and not in another, and one can be missed if it's weakly localised, above all in a gap, or if it lies mostly on a displaced neighbour. Under 1,000 cm⁻¹ HSE06's values, which come from its forces, are now and then rough. ", "definitions": "A local mode here lies outside the perfect crystal's phonon bands (over 1% above their top, or in a gap and 2.5% clear of them), and has at least 30% of its kinetic energy on the light atoms and their neighbours. The defect's other atoms may have modes of their own, which are given apart, and only where they were calculated and lie over 2% above the bands. The point group is that of the atoms within about 3 Å of the defect, to 0.05 Å. Modes that it makes degenerate are given as one, at their mean, since the cell's shape and its k-points can split them, and can lower the point group too. Wavenumbers are harmonic unless they're called anharmonic, and are for each element's commonest isotope. Whether a mode shows in infrared absorption or Raman scattering isn't calculated. A light atom's force constants and own wavenumbers are with every other atom held, along its three principal axes, and aren't lines of a spectrum. Its quartiles are those of the wavenumbers among which its kinetic energy along that axis is shared once all atoms move. Inside the host's bands these are rough, since they rest mostly on the perfect crystal's force constants, and are no sharp lines. A small v is a vacancy.", "structure_in_r²SCAN": {"shape": "One P lies on a 4-fold site of N, with 4 Ga at 2.22 to 2.29 Å. A 4-fold site of N is empty, 2.95 Å from the P. Of the host's other atoms, these have drawn together: Ga–Ga from 3.18 to 2.49 Å and Ga–Ga from 3.18 to 2.64 Å.", "point_group": "Cs", "atoms_Å": {"P#1": "0.000 0.000 0.000", "Ga#2": "0.013 -1.998 0.966", "Ga#3": "1.762 1.067 0.871", "Ga#4": "-1.766 1.063 0.874", "Ga#5": "-0.006 -0.055 -2.288"}, "largest_force_left_eV/Å": 0.008}, "electrons_in_r²SCAN": {"net_spin_μB": 0, "least_gap_within_one_spin_at_the_k_point_eV": 1.84, "energies_of_other_net_spins_above_it_unrelaxed_eV": {"2 μB": 1.63}}, "top_of_the_host's_phonon_bands_in_r²SCAN": "742 cm⁻¹, from the force constants of a perfect cell of 156 sites. Those lack the long-range field of the longest longitudinal optical waves, which may lie higher, or in a gap. Without that field a gap among the optical bands can also close, and a mode in it then isn't listed.", "local_modes": [{"r²SCAN_wavenumber_cm⁻¹": 454, "degeneracy": 1, "lies": "in the gap between the host's phonon bands, from 342 to 538 cm⁻¹", "motion": "It mainly stretches Ga#2–P#1.", "shares_of_its_kinetic_energy": {"P#1": 0.73, "Ga#2": 0.18, "Ga#5": 0.02}, "moves_for_a_longest_of_1": {"P#1": "-0.01 0.86 -0.51", "Ga#2": "0.00 -0.30 0.15", "Ga#3": "-0.04 -0.05 -0.01", "Ga#4": "0.04 -0.05 -0.01", "Ga#5": "0.00 -0.02 0.11"}, "changes_of_bonds_with_those_moves": {"P#1–Ga#2": 1.33, "P#1–Ga#3": -0.26, "P#1–Ga#4": -0.27, "P#1–Ga#5": -0.6}, "direction_of_P#1's_move": "59° from the c axis", "by_method_cm⁻¹": {"r²SCAN": 454, "HSE06": 453, "PBEsol": 440, "RPBE": 448}, "methods'_range_as_%_of_their_mean": 3.1}, {"r²SCAN_wavenumber_cm⁻¹": 441, "degeneracy": 1, "lies": "in the gap between the host's phonon bands, from 342 to 538 cm⁻¹", "shares_of_its_kinetic_energy": {"P#1": 0.75, "Ga#3": 0.15, "Ga#4": 0.07}, "moves_for_a_longest_of_1": {"P#1": "-0.97 -0.13 -0.20", "Ga#3": "0.24 0.13 0.11", "Ga#4": "0.18 -0.08 -0.06", "Ga#5": "0.03 0.00 0.05"}, "changes_of_bonds_with_those_moves": {"P#1–Ga#3": 1.2, "P#1–Ga#4": -0.82, "P#1–Ga#5": -0.26}, "direction_of_P#1's_move": "78° from the c axis", "by_method_cm⁻¹": {"r²SCAN": 441, "HSE06": 438, "PBEsol": 426, "RPBE": 435}, "methods'_range_as_%_of_their_mean": 3.4}, {"r²SCAN_wavenumber_cm⁻¹": 436, "degeneracy": 1, "lies": "in the gap between the host's phonon bands, from 342 to 538 cm⁻¹", "shares_of_its_kinetic_energy": {"P#1": 0.74, "Ga#4": 0.11, "Ga#5": 0.08, "Ga#3": 0.03}, "moves_for_a_longest_of_1": {"P#1": "-0.24 0.50 0.83", "Ga#3": "-0.08 -0.07 -0.08", "Ga#4": "0.19 -0.13 -0.12", "Ga#5": "0.01 0.01 -0.22"}, "changes_of_bonds_with_those_moves": {"P#1–Ga#2": 0.11, "P#1–Ga#3": -0.5, "P#1–Ga#4": -1.01, "P#1–Ga#5": 1.06}, "direction_of_P#1's_move": "34° from the c axis", "by_method_cm⁻¹": {"r²SCAN": 436, "HSE06": 434, "PBEsol": 423, "RPBE": 432}, "methods'_range_as_%_of_their_mean": 2.9}], "light_atoms_in_r²SCAN": [{"atom": "P#1", "neighbours_Å": {"Ga#2": 2.219, "Ga#3": 2.236, "Ga#4": 2.239, "Ga#5": 2.289}, "principal_axes": [{"axis": "0.01 -0.72 0.70", "force_constant_eV/Å²": 20.1, "own_wavenumber_cm⁻¹": 420, "quartiles_cm⁻¹": [440, 450, 450]}, {"axis": "0.96 0.20 0.19", "force_constant_eV/Å²": 18.7, "own_wavenumber_cm⁻¹": 405, "quartiles_cm⁻¹": [440, 440, 440]}, {"axis": "-0.28 0.67 0.69", "force_constant_eV/Å²": 18.2, "own_wavenumber_cm⁻¹": 400, "quartiles_cm⁻¹": [440, 440, 440]}]}], "bonds_by_method_Å": {"mean from P#1 to Ga#2, Ga#3, Ga#4 and Ga#5": {"r²SCAN": 2.246, "HSE06": 2.251, "PBEsol": 2.248, "RPBE": 2.246}}, "host_crystal": {"primitive_cell_Å": ["3.1839 0.0000 0.0000", "-1.5920 2.7574 0.0000", "0.0000 0.0000 5.1846"], "supercell_matrices": {"72 sites": [[-2, 1, 1], [2, -1, 1], [3, 3, 1]]}}, "run_times": ["r²SCAN relaxation, force constants and local modes, in VASP, in the small cell (71 atoms): 1,500 s on 16 vCPUs (AMD EPYC).", "HSE06 relaxation and displacements, in VASP, in the small cell (71 atoms): 1,875 s on 32 vCPUs (AMD EPYC).", "PBEsol relaxation and displacements, in VASP, in the small cell (71 atoms): 424 s on 16 vCPUs (Intel Xeon).", "RPBE relaxation and displacements, in VASP, in the small cell (71 atoms): 557 s on 16 vCPUs (AMD EPYC).", "r²SCAN single point at another spin, in VASP, in the small cell (71 atoms): 221 s on 16 vCPUs (AMD EPYC)."]}